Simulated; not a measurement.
{"formula": "LaY3Al4O12", "space_group": "R32", "property": "phonon spectrum", "method": {"name": "harmonic phonons by finite displacements in r²SCAN", "program": "Our DFT code for the forces and phonopy 4.13 for the interpolation, with our own scripts for the force constants and sums", "known_error": "In our tests of r²SCAN, 11 of 136 crystals with a measured structure had an imaginary mode, and in 7 crystals whose lowest mode was at 20i to 73i cm⁻¹, VASP's lay within 9 cm⁻¹ of it."}, "notes": ["The force constants are from frozen waves at 4 distinct wavevectors, on a superlattice that is at least 10 Å across.", "The LO–TO splitting is from Born charges and ε∞ found by perturbation theory in our DFT code with r²SCAN.", "The optical frequencies at Γ are without the shift of the longitudinal modes.", "The zone's boundary is listed only where a wave doubles the cell.", "The dispersion's lines are in the reciprocal axes of the conventional cell, and run from Γ up to the wave that doubles the primitive cell. A point with * is interpolated, which is least sure for the lowest branches, and can make a real mode imaginary. At ζ = 0 the longitudinal modes have their shift for that direction. A mode with * that lies below the lowest calculated one may be the interpolation's own error.", "A negative frequency is an imaginary one.", "Wavevectors q are in the reciprocal axes of the conventional cell.", "The remaining notes are on the crystal's structure and ground state.", "The gap in r²SCAN is typically 20 to 30% too narrow, by our tests."], "caution": "Some of these results are doubtful; see the notes after them.", "structure": {"cell": {"a": 5.29, "c": 25.536}, "sites": [["La", "3a", 0, 0, 0], ["Y", "3b", 0, 0, 0.5], ["Y", "6c", 0, 0, 0.2491], ["Al", "6c", 0, 0, 0.1258], ["Al", "6c", 0, 0, 0.3757], ["O", "9d", 0.4523, 0, 0], ["O", "9e", 0.4273, 0, 0.5], ["O", "18f", 0.0031, 0.5731, 0.2485]], "relaxed_in": "r²SCAN", "starting_structure": "a guess, made by putting other elements into another crystal's structure, and relaxing or resizing it with learned potentials"}, "values": {"has_imaginary_modes": true, "most_imaginary_frequency_cm-1": -38, "most_imaginary_at": "Γ", "highest_frequency_cm-1": 775, "optical_frequencies_at_gamma_cm-1": [-38, -38, 77, 113, 113, 132, 134, 139, 139, 158, 199, 199, 214, 214, 237, 237, 255, 255, 327, 327, 333, 347, 367, 398, 402, 402, 405, 417, 417, 431, 450, 450, 468, 469, 490, 490, 498, 498, 503, 503, 506, 506, 510, 541, 541, 553, 565, 599, 599, 613, 613, 634, 688, 688, 752, 767, 773], "highest_longitudinal_frequency_at_gamma_cm-1": 775, "frequencies_at_zone_boundary_cm-1": {"q = (0, 1/2, 1)": [55, 76, 98, 100, 115, 118, 126, 136, 139, 153, 154, 157, 179, 193, 214, 222, 238, 243, 245, 292, 315, 327, 328, 357, 358, 362, 363, 367, 381, 400, 405, 412, 413, 436, 436, 447, 457, 465, 477, 478, 493, 495, 506, 550, 561, 577, 578, 582, 603, 610, 621, 628, 638, 640, 673, 673, 691, 739, 768, 774], "q = (0, 0, 3/2)": [65, 65, 81, 81, 98, 98, 112, 121, 121, 123, 134, 143, 197, 197, 222, 222, 240, 240, 244, 244, 271, 277, 343, 346, 346, 354, 354, 363, 423, 424, 450, 461, 461, 466, 466, 470, 470, 475, 475, 478, 521, 521, 528, 528, 528, 531, 534, 534, 545, 545, 560, 567, 658, 658, 674, 674, 745, 745, 771, 774], "q = (1/2, 0, 1/2)": [73, 73, 101, 105, 119, 126, 133, 134, 143, 146, 151, 154, 206, 213, 225, 232, 238, 242, 252, 258, 328, 330, 338, 340, 346, 348, 353, 355, 373, 382, 417, 422, 431, 435, 444, 448, 469, 470, 470, 473, 496, 496, 528, 529, 548, 553, 591, 596, 600, 601, 623, 624, 647, 649, 655, 661, 739, 744, 756, 758]}, "dispersion_cm-1": {"(ζ, 0, 0)": {"ζ = 0": [-38, -16, 0, 0, 0, 77, 113, 113, 132, 134, 139, 139, 158, 199, 204, 214, 235, 237, 255, 255, 271, 327, 332, 333, 347, 367, 398, 402, 402, 405, 417, 417, 431, 450, 468, 469, 488, 490, 497, 498, 502, 503, 506, 506, 510, 541, 541, 553, 565, 598, 599, 613, 613, 634, 646, 688, 752, 767, 772, 773], "ζ = 3/4*": [51, 88, 97, 99, 109, 115, 117, 131, 135, 148, 152, 164, 187, 199, 210, 220, 224, 235, 240, 249, 283, 289, 339, 348, 352, 361, 372, 382, 396, 424, 425, 428, 432, 443, 443, 453, 454, 467, 468, 495, 502, 503, 508, 530, 541, 550, 558, 567, 594, 600, 604, 615, 617, 657, 668, 680, 739, 746, 762, 767], "ζ = 3/2": [55, 76, 98, 100, 115, 118, 126, 136, 139, 153, 154, 157, 179, 193, 214, 222, 238, 243, 245, 292, 315, 327, 328, 357, 358, 362, 363, 367, 381, 400, 405, 412, 413, 436, 436, 447, 457, 465, 477, 478, 493, 495, 506, 550, 561, 577, 578, 582, 603, 610, 621, 628, 638, 640, 673, 673, 691, 739, 768, 774]}, "(ζ, ζ, 0)": {"ζ = 0": [-38, -16, 0, 0, 0, 77, 113, 113, 132, 134, 139, 139, 158, 199, 204, 214, 235, 237, 255, 255, 271, 327, 332, 333, 347, 367, 398, 402, 402, 405, 417, 417, 431, 450, 468, 469, 488, 490, 497, 498, 502, 503, 506, 506, 510, 541, 541, 553, 565, 598, 599, 613, 613, 634, 646, 688, 752, 767, 772, 773], "ζ = 1/3*": [75, 77, 89, 95, 116, 117, 124, 127, 153, 159, 161, 165, 200, 205, 222, 235, 238, 253, 271, 274, 320, 323, 326, 332, 342, 355, 356, 361, 384, 400, 401, 417, 432, 433, 434, 442, 465, 476, 483, 485, 496, 501, 505, 519, 549, 571, 572, 597, 612, 625, 630, 633, 639, 642, 646, 654, 746, 746, 751, 751], "ζ = 1/2": [55, 76, 98, 100, 115, 118, 126, 136, 139, 153, 154, 157, 179, 193, 214, 222, 238, 243, 245, 292, 315, 327, 328, 357, 358, 362, 363, 367, 381, 400, 405, 412, 413, 436, 436, 447, 457, 465, 477, 478, 493, 495, 506, 550, 561, 577, 578, 582, 603, 610, 621, 628, 638, 640, 673, 673, 691, 739, 768, 774]}, "(0, 0, ζ)": {"ζ = 0": [-38, -38, 0, 0, 0, 113, 113, 119, 134, 139, 139, 147, 199, 199, 214, 214, 237, 237, 255, 255, 269, 327, 327, 333, 347, 367, 398, 402, 402, 405, 417, 417, 450, 450, 468, 468, 490, 490, 498, 498, 503, 503, 506, 506, 510, 541, 541, 551, 560, 565, 599, 599, 613, 613, 688, 688, 740, 752, 767, 775], "ζ = 1/4*": [-43, -15, 16, 17, 27, 110, 113, 119, 132, 138, 138, 149, 197, 200, 214, 215, 237, 237, 254, 256, 269, 326, 328, 333, 339, 374, 393, 395, 398, 412, 422, 424, 450, 450, 461, 474, 488, 493, 497, 497, 499, 500, 509, 510, 511, 541, 542, 550, 559, 566, 587, 599, 613, 624, 687, 688, 740, 752, 768, 775], "ζ = 3/4*": [-19, 45, 49, 65, 79, 100, 108, 115, 127, 131, 136, 154, 196, 200, 217, 219, 237, 238, 249, 254, 268, 309, 330, 335, 337, 374, 375, 379, 398, 430, 440, 443, 447, 454, 455, 481, 481, 484, 490, 491, 501, 506, 514, 518, 519, 541, 543, 545, 559, 562, 567, 574, 634, 644, 681, 685, 741, 750, 769, 774], "ζ = 3/2": [65, 65, 81, 81, 98, 98, 112, 121, 121, 123, 134, 143, 197, 197, 222, 222, 240, 240, 244, 244, 271, 277, 343, 346, 346, 354, 354, 363, 423, 424, 450, 461, 461, 466, 466, 470, 470, 475, 475, 478, 521, 521, 528, 528, 528, 531, 534, 534, 545, 545, 560, 567, 658, 658, 674, 674, 745, 745, 771, 774]}}, "density_of_states": {"bin_width_cm-1": 40, "percent_of_modes": [0, 3, 7, 8, 4, 7, 5, 3, 6, 6, 7, 9, 7, 5, 5, 7, 5, 0, 4, 2], "percent_imaginary": 0.1}, "mean_frequency_cm-1": null, "zero_point_energy_meV_per_atom": null, "vibrational_entropy_J_per_K_mol_atoms": null, "isochoric_heat_capacity_J_per_K_mol_atoms": null}, "ground_state": {"method": "r²SCAN", "program": "our DFT code", "energy_above_hull_meV_per_atom": 30, "magnetic_order": "none"}, "notes_on_the_results": {"notes": ["There are imaginary modes at 1 of the 4 wavevectors that were calculated. The lowest calculated mode is 38i cm⁻¹ at Γ. It has 80% of its kinetic energy on O and 17% on Y. O moves furthest. So the crystal would distort at 0 K, unless zero-point motion prevents it. Heat can make such a structure stable, which harmonic phonons can't show.", "The sums over the modes don't count as values, since they need every mode to be real. With every imaginary mode taken as a real one of the same size, the sums over the zone give a mean frequency of 393 cm⁻¹, a zero-point energy of 73.1 meV per atom, and at 298 K an entropy of 17.3 and a heat capacity of 18.2 J/(K·mol of atoms)."]}, "run_times": {"this_property": ["Our DFT code, r²SCAN single point (20 atoms, 128 k-points): 19 s on 4 vCPUs (AMD EPYC).", "Our DFT code, r²SCAN single point, 96 runs: from 10 s (20 atoms, 128 k-points) to 42 s (40 atoms, 64 k-points) on 16 vCPUs (AMD EPYC), summing to 38 min.", "Our DFT code, r²SCAN DFPT permittivity and Born charges with their ground state (20 atoms, 49 k-points, further k-points of its own for the field's response): 12 s on 16 vCPUs (AMD EPYC).", "phonopy, phonon spectrum and thermal properties from given force constants (20 atoms): 7 s on 4 vCPUs (AMD EPYC).", "phonopy, phonon density of states from given force constants (20 atoms): 4 s on 4 vCPUs (AMD EPYC).", "phonopy, phonon dispersion from given force constants (20 atoms): 2 s on 4 vCPUs (AMD EPYC).", "Together these used 10 vCPU-hours."]}}